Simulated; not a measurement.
{"formula": "Ca3Al5", "space_group": "P6_3/mmc", "property": "plasma frequency and Fermi velocity", "method": {"name": "r²SCAN", "program": "The DFT code and BoltzTraP2 26.3.1", "known_error": "In our tests on 28 metals, its plasma frequencies missed the measured ones by 13% in the median and were mostly too high, most of all in the magnets Fe and FeSn, at 1.7 and 2.6 times the measured."}, "notes": ["BoltzTraP2 interpolated the bands from 2000 irreducible k-points. The sums over the Fermi surface are at 300 K, without spin–orbit coupling. The plasma frequency is Drude's, unscreened. All electrons are taken to have one mean free path λ, which isn't calculated. Correlations that make electrons heavier are left out."], "values": {"plasma_frequency_eV": 3.58, "rms_fermi_velocity_1e5_m_per_s": 6.03, "resistivity_times_mean_free_path_1e-16_ohm_m2": 23.8, "lowest_plasma_frequency_eV": 3.34, "highest_plasma_frequency_eV": 3.69, "resistivity_times_mean_free_path_along_best_axis_1e-16_ohm_m2": 22.8, "resistivity_times_mean_free_path_along_worst_axis_1e-16_ohm_m2": 26.0}, "structure": {"cell": {"a": 5.577, "c": 13.904}, "sites": [["Ca", "2a", 0, 0, 0], ["Ca", "4f", "1/3", "2/3", 0.1274], ["Al", "4f", "1/3", "2/3", 0.5955], ["Al", "6h", 0.8371, 0.6742, 0.25]], "relaxed_in": "r²SCAN", "starting_structure": "a guess, made by putting other elements into another crystal's structure, and relaxing or resizing it with learned potentials"}, "ground_state": {"method": "r²SCAN", "program": "dft", "energy_above_hull_meV_per_atom": 25, "magnetic_order": "none"}, "notes_on_the_results": {"notes": ["The plasma frequency is 3.69 eV in the ab plane and 3.34 along c, with a root mean square of 3.58. On their own k-mesh, these sums have 0.32 states per eV and atom at the Fermi level.", "The resistivity times λ is 22.8 × 10⁻¹⁶ Ω m² in the ab plane and 26.0 along c, with a harmonic mean of 23.8."]}, "run_times": {"this_property": ["r²SCAN single point with band energies, 12 runs (16 atoms, 147 k-points): from 6 s (bands at 132 k-points) to 24 s (bands at 1,000 k-points) on 16 vCPUs, summing to 2.7 min.", "BoltzTraP2, band interpolation and Boltzmann transport, 6 runs (16 atoms, 6 bands): from 4 s (36 irreducible k-points) to 38 s (2,000 irreducible k-points) on 4 vCPUs (AMD EPYC), summing to 63 s.", "Together these used 47 vCPU-minutes."]}}